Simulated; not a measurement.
{"material": "amorphous Si₄₆Al₃₇Y₁₇ oxynitride with 7% N", "family": "silicate, aluminate and oxynitride glasses", "design": {"Al": 37, "Mg": 0, "Sr": 0, "La": 0, "Y": 17, "Sc": 0, "Ta": 0, "Ti": 0, "nitrogen": 7}, "nominal_atomic_percent": {"Si": 17.22, "Al": 13.85, "Y": 6.36, "O": 58.19, "N": 4.38}, "method": "One small cell of this glass, which a learned potential quenched from the melt. r²SCAN in the DFT code relaxed the atoms without spin, in a cell whose volume the potential had set, and HSE06 was run on the result. A gap lies between a cell's highest filled and lowest empty levels at Γ, so tail and defect states count. The formation energy is from the elements' crystals and O₂ and N₂ molecules, with no correction. The quench is many orders of magnitude faster than any real melt's, and the glass has no hydrogen or pores, so a deposited film may be denser or lighter. This composition may crystallise, unmix or lose nitrogen when it is really melted.", "check_against_measurements": "None of these values has been checked against measurements.", "atoms_in_the_cell": {"Al": 12, "N": 3, "O": 49, "Si": 14, "Y": 5}, "shows_crystalline_order": false, "formation_energy_ev_per_atom": -3.011, "r2scan_gap_ev": 3.94, "hse06_gap_ev": 4.877, "relaxation": {"converged": true, "steps": 8, "energy_change_ev": -0.113, "largest_force_left_ev_per_angstrom": 0.028}, "structure_from_the_learned_potential": {"cubic_cell_side_angstrom": 10.268, "positions_angstrom": {"Al": [[2.822, 8.193, 4.588], [7.936, 5.706, 4.286], [7.927, 3.801, 6.651], [4.393, 1.629, 0.488], [3.496, 4.646, 1.945], [0.607, 6.069, 2.757], [2.901, 4.1, 9.621], [5.454, 9.775, 5.401], [6.683, 7.55, 9.528], [9.525, 1.056, 1.678], [6.687, 9.871, 1.55], [0.24, 7.348, 5.134]], "N": [[4.6, 6.012, 2.838], [2.709, 0.996, 6.425], [9.576, 3.278, 7.299]], "O": [[7.269, 9.202, 10.206], [3.573, 0.787, 9.151], [4.57, 3.49, 3.068], [5.69, 2.358, 9.734], [4.885, 2.103, 7.241], [7.707, 6.327, 10.196], [6.045, 8.361, 2.116], [6.583, 6.833, 4.3], [3.067, 0.619, 1.295], [9.828, 8.572, 9.732], [4.675, 8.466, 4.363], [0.075, 0.9, 5.784], [1.361, 3.536, 9.119], [2.128, 2.001, 3.37], [4.769, 9.699, 7.034], [3.453, 3.216, 0.774], [4.256, 4.287, 8.546], [8.346, 9.89, 7.933], [9.534, 6.298, 3.951], [1.46, 8.785, 5.739], [8.041, 0.459, 2.38], [7.097, 9.268, 5.622], [8.204, 2.547, 5.332], [3.516, 6.824, 5.808], [1.525, 7.21, 3.753], [0.396, 3.326, 4.745], [9.099, 3.936, 10.037], [2.655, 9.702, 3.677], [2.735, 4.256, 6.215], [9.997, 2.624, 2.299], [3.051, 5.645, 0.372], [7.052, 4.443, 3.317], [10.016, 5.701, 8.842], [1.005, 9.867, 7.952], [6.611, 4.021, 7.747], [2.654, 6.246, 8.176], [4.972, 7.127, 9.337], [9.325, 8.006, 6.336], [5.299, 4.467, 5.256], [10.033, 6.038, 1.259], [1.679, 4.534, 2.722], [9.355, 0.778, 10.204], [7.066, 7.644, 7.764], [0.965, 6.244, 6.311], [7.813, 5.382, 5.975], [5.375, 1.092, 4.662], [5.64, 0.984, 1.627], [0.733, 0.139, 1.961], [2.425, 8.133, 9.79]], "Si": [[1.343, 0.057, 6.427], [2.199, 0.493, 2.639], [7.95, 8.722, 6.845], [10.136, 3.959, 8.727], [5.408, 3.165, 8.402], [3.944, 0.733, 7.547], [5.445, 7.446, 3.28], [8.724, 9.719, 9.504], [3.389, 6.871, 9.562], [9.807, 2.434, 5.831], [2.499, 5.771, 6.539], [0.923, 3.121, 3.236], [9.115, 5.584, 0.034], [5.44, 4.774, 3.662]], "Y": [[1.599, 10.134, 10.02], [0.666, 7.625, 8.112], [3.723, 2.638, 5.219], [5.741, 6.09, 6.65], [6.754, 2.058, 3.391]]}}, "structure_relaxed_by_dft": {"cubic_cell_side_angstrom": 10.268, "positions_angstrom": {"Al": [[2.825, 8.203, 4.609], [7.918, 5.692, 4.304], [7.95, 3.761, 6.664], [4.407, 1.611, 0.495], [3.515, 4.628, 1.931], [0.586, 6.082, 2.763], [2.925, 4.125, 9.594], [5.469, 9.795, 5.398], [6.685, 7.568, 9.516], [9.521, 1.034, 1.671], [6.704, 9.854, 1.549], [0.227, 7.354, 5.141]], "N": [[4.588, 6.01, 2.831], [2.715, 1.005, 6.446], [9.603, 3.27, 7.308]], "O": [[7.258, 9.216, 10.187], [3.585, 0.774, 9.156], [4.575, 3.5, 3.062], [5.702, 2.349, 9.754], [4.9, 2.095, 7.258], [7.689, 6.323, 10.182], [6.093, 8.333, 2.131], [6.54, 6.788, 4.335], [3.078, 0.623, 1.306], [9.779, 8.535, 9.702], [4.667, 8.492, 4.341], [0.096, 0.906, 5.762], [1.378, 3.561, 9.124], [2.111, 2.008, 3.359], [4.795, 9.714, 7.028], [3.475, 3.227, 0.745], [4.308, 4.302, 8.539], [8.32, 9.916, 7.913], [9.518, 6.293, 3.965], [1.467, 8.785, 5.783], [8.043, 0.444, 2.388], [7.117, 9.289, 5.588], [8.221, 2.54, 5.336], [3.5, 6.827, 5.793], [1.502, 7.238, 3.751], [0.388, 3.344, 4.738], [9.092, 3.95, 10.017], [2.632, 9.723, 3.705], [2.72, 4.259, 6.221], [9.968, 2.61, 2.304], [3.059, 5.655, 0.354], [7.037, 4.435, 3.333], [10.028, 5.716, 8.84], [0.971, 9.914, 7.968], [6.643, 3.991, 7.769], [2.661, 6.242, 8.163], [4.967, 7.153, 9.36], [9.31, 8.013, 6.339], [5.278, 4.447, 5.262], [10.015, 6.03, 1.265], [1.655, 4.54, 2.722], [9.359, 0.757, 10.198], [7.049, 7.646, 7.741], [0.948, 6.234, 6.307], [7.811, 5.347, 5.993], [5.385, 1.112, 4.653], [5.649, 0.961, 1.637], [0.742, 0.135, 1.944], [2.408, 8.133, 9.777]], "Si": [[1.345, 0.074, 6.447], [2.189, 0.497, 2.644], [7.933, 8.738, 6.834], [10.152, 3.979, 8.727], [5.431, 3.14, 8.422], [3.958, 0.73, 7.553], [5.441, 7.445, 3.296], [8.722, 9.72, 9.473], [3.388, 6.881, 9.547], [9.818, 2.434, 5.831], [2.488, 5.776, 6.518], [0.905, 3.121, 3.226], [9.111, 5.595, 0.011], [5.432, 4.783, 3.677]], "Y": [[1.623, 10.151, 10.02], [0.686, 7.652, 8.095], [3.72, 2.64, 5.22], [5.748, 5.972, 6.733], [6.744, 2.052, 3.354]]}}, "run_times": ["a learned potential's quench at 7 K/ps in LAMMPS, 4 melts to a run, 4 runs (398 to 403 atoms): 4,753 to 4,871 s each on 4 vCPUs (AMD EPYC).", "a learned potential's quench of 6 small cells in LAMMPS (80 atoms): 260 s on 4 vCPUs (AMD EPYC).", "r²SCAN relaxation, 6 runs (78 to 83 atoms): 19 to 54 s each on 16 vCPUs (AMD EPYC).", "r²SCAN single point, 6 runs (78 to 83 atoms): 6 to 11 s each on 16 vCPUs (AMD EPYC).", "HSE06 single point, 6 runs (78 to 83 atoms): 14 to 37 s each on 16 vCPUs (AMD EPYC, Intel Xeon)."]}